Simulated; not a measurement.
{"formula": "TlHSO4", "space_group": "P2_1/c", "property": "orbital make-up of the electronic states", "method": {"name": "r²SCAN+rVV10, with Löwdin's projections of the states", "program": "our DFT code", "known_error": "In our tests on 61 crystals, our DFT code and VASP agreed within 0.05 eV on a centre and 1 point on a share nine times in ten, but another choice of orbitals often changes a share by 10 to 60% of itself, and typically moves a centre by 0.1 eV, or by 0.3 for an early metal's d and 0.7 for a metal's p."}, "notes": ["Our DFT code projects the states on free atoms' orbitals, made orthogonal by Löwdin's method, and our own script averages over energy, so counts and shares are approximate.", "A shell's centre is the mean energy of the middle 80% of its filled states, over all its element's atoms, and its marks are the means around their 10% and 90% points. Its count includes its share of the bonds, so a formally empty shell has one too.", "Energies are from the valence-band top, and states are counted down to −12 eV, or −17 for Tl 6s. A shell may have gaps between its marks, so its centre is a mean and needn't be a level. Weight in a distant band can pull a mark far out, and the centre too.", "The shares of the highest filled and the lowest empty state are means over any states that are degenerate with them. Those within 0.3 eV can differ, since a flatter band nearby can outweigh that state.", "The rest of the states lies in shells that aren't named, such as most elements' outer s, or in no orbital, as between the atoms.", "These states are calculated without spin–orbit coupling, which would split Tl 6p.", "The remaining notes are on the crystal's structure and ground state.", "The gap in r²SCAN+rVV10 is typically 20 to 30% too narrow, by our tests.", "With spin–orbit coupling a gap in r²SCAN+rVV10 is usually too narrow, so it needn't be nearer the real one than the gap without."], "caution": "Some of these results are doubtful; see the notes after them.", "structure": {"cell": {"a": 7.633, "b": 5.573, "c": 10.405, "beta": 118.57}, "sites": [["Tl", "4e", 0.2119, 0.2294, 0.3519], ["H", "4e", 0.465, 0.5027, 0.7144], ["S", "4e", 0.2367, 0.7344, 0.1013], ["O", "4e", 0.0681, 0.7365, 0.9561], ["O", "4e", 0.1892, 0.7477, 0.2216], ["O", "4e", 0.3568, 0.5303, 0.6096], ["O", "4e", 0.3751, 0.5327, 0.1239]], "relaxed_in": "r²SCAN+rVV10", "starting_structure": "a guess, made by putting other elements into another crystal's structure, and relaxing or resizing it with learned potentials"}, "values": {"filled_shells": {"Tl 6s": {"electrons_per_atom": 1.9, "centre_eV": -1.79, "lower_mark_eV": -4.6, "upper_mark_eV": -0.3}, "Tl 6p": {"electrons_per_atom": 0.5, "centre_eV": -3.84, "lower_mark_eV": -7.6, "upper_mark_eV": -1.2}, "H 1s": {"electrons_per_atom": 0.4, "centre_eV": -8.45, "lower_mark_eV": -10.3, "upper_mark_eV": -3.9}, "S 3p": {"electrons_per_atom": 1.3, "centre_eV": -6.29, "lower_mark_eV": -9.0, "upper_mark_eV": -3.7}, "O 2p": {"electrons_per_atom": 4.8, "centre_eV": -3.1, "lower_mark_eV": -7.4, "upper_mark_eV": -0.6}}, "shares_within_0.3_eV_of_the_valence_band_top_percent": {"O 2p": 71, "Tl 6s": 26, "Tl 6p": 1, "the rest": 2}, "shares_within_0.3_eV_of_the_conduction_band_bottom_percent": {"Tl 6p": 78, "S 3p": 3, "O 2p": 2, "H 1s": 1, "the rest": 16}, "shares_of_the_highest_filled_state_percent": {"O 2p": 67, "Tl 6s": 31, "Tl 6p": 1, "the rest": 2}, "shares_of_the_lowest_empty_state_percent": {"Tl 6p": 78, "S 3p": 3, "O 2p": 1, "H 1s": 1, "the rest": 17}}, "ground_state": {"method": "r²SCAN+rVV10", "program": "our DFT code", "energy_above_hull_meV_per_atom": 0, "magnetic_order": "none"}, "notes_on_the_results": {"notes": ["What a shell has below the lowest energy that is counted, as in the 2s bands of N, O and F, is left out, so its count can be short. That limit may run through a band here, so the marks and centres of H 1s may depend on it."]}, "run_times": {"this_property": ["Our DFT code, r²SCAN+rVV10 single point with density of states (28 atoms, 60 k-points, 480-point k-mesh for the density of states): 84 s on 16 vCPUs (Intel Xeon)."]}}